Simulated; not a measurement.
{"material": "R3m BaTiO₃(11-20) on R-3m BaGeF₆(01-12)", "family": "junctions of semiconductors and insulators", "design": {"substrate": "BaGeF6", "film": "BaTiO3 R3m", "fit": 1}, "method": "One abrupt interface between two stoichiometric slabs in vacuum, at 0 K, with the film strained to the substrate. Indices are on the axes of each space group's standard setting. Each crystal was relaxed beforehand in r²SCAN+rVV10 in VASP. The learned potential PET-MAD ranked its faces and endings, and with D3 chose the arrangement, and but for magnetic metals and some other magnets set the film's thinning and inner displacements and each slab's far face, which DFT holds as they are. r²SCAN+rVV10 in our DFT code (PAW, 480 eV, dipole correction) relaxed up to 6 Å on each side of the interface, and the same atoms of each slab alone, for up to three pairs of endings. The values are those of the pair with the highest work of separation less the cost of its two cuts, which is the potential's less what the bare slabs gain in DFT. Band edges are those of the unstrained bulk crystals in HSE06, plus any spin–orbit shift from r²SCAN in VASP, lined up by the atoms' potentials in each slab's middle, and followed to the interface along any field there.", "check_against_measurements": {"summary": "The valence offsets were compared with published measurements on 103 pairs, whatever face was measured, and the conduction offsets on 40, many of them derived from measured gaps. They were 0.91 and 0.93 eV off (root mean square). Half of the valence offsets were within 0.38 eV, but 19 missed by over 1 eV, and the worst by 3.9 eV. Sorted afterwards, those with a face that is said to be made neutral by a partly filled plane, or with a warning of a field, did no better than predicting no change, and those with a gap of over 6 eV were about 1.2 eV off. The work and the dipole are unchecked. About a fifth of the library was added after this comparison: most of its magnets, ordered alloys and semimetals, every crystal of over 24 atoms, and those with Pr, Nd or a noble gas.", "properties": {"valence offset": {"bar": "missed, with a mean error in a change of 0.92 eV, against a bar of 0.35 and 1.76 for predicting no change", "least_change_taken_as_resolved": "0.95 eV"}, "conduction offset": {"bar": "missed, with a mean error in a change of 0.70 eV, against a bar of 0.35 and 1.42 for predicting no change", "least_change_taken_as_resolved": "0.95 eV"}}}, "warnings": ["Nothing tests how far the two crystals would react in time, or whether this interface could be grown. Other faces, endings or oxygen contents can give very different values."], "caution": "Some of these results are doubtful; see the notes after them.", "substrate": {"formula": "BaGeF6", "space_group": "R-3m", "lattice_lengths_A": [7.271, 7.271, 7.058], "face": "(01-12)", "cells_in_the_ending": 1, "outer_planes_before_relaxing": "F, F₂ at 1.1 Å, BaGe at 1.6 Å, F₂ at 2.2 Å (the cut goes through a plane of F₂, and leaves it partly filled, with F)", "on_the_relaxed_bare_face": "each element's outermost atom lies at a depth of 0.0 Å for F, 1.5 Å for Ge and 1.8 Å for Ba", "hse06_gap_eV": 8.56, "r2scan_rvv10_gap_without_spin_orbit_coupling_eV": 7.0, "spin_orbit_coupling_included": true, "bare_ionisation_energy_eV": 10.54, "bare_electron_affinity_eV": 1.99}, "film": {"formula": "BaTiO3", "space_group": "R3m", "lattice_lengths_A": [5.654, 5.654, 6.944], "face": "(11-20)", "cells_in_the_ending": 1, "outer_planes_before_relaxing": "O, BaTiO at 1.4 Å, O₂ at 2.8 Å (the cut goes through a plane of O₂, and leaves it partly filled, with O)", "on_the_relaxed_bare_face": "each element's outermost atom lies at a depth of 0.0 Å for O, 1.1 Å for Ba and 1.2 Å for Ti", "note": "The lattice lengths are the unstrained crystal's, and the bare levels the strained film's.", "hse06_gap_eV": 3.67, "r2scan_rvv10_gap_without_spin_orbit_coupling_eV": 2.6, "spin_orbit_coupling_included": true, "bare_ionisation_energy_eV": 7.0, "bare_electron_affinity_eV": 3.33}, "fit": "3 cells of BaTiO₃(11-20) on 2 of BaGeF₆(01-12), with [0001] along [2-1-10], in 70.0 Å² and 201 atoms; the film is strained by +4.7% and −1.7% in the plane and +0.1% along its normal", "values": {"valence_offset_eV": 3.6, "conduction_offset_eV": -1.29, "work_of_separation_J_per_m2": 1.05, "shortest_distance_across_A": 2.23, "interface_dipole_eV": 0.06, "alignment": "straddling (type I), with the lower conduction edge in BaTiO₃ and the higher valence edge in BaTiO₃"}, "standard_errors": {}, "definitions": {"valence_offset_eV": "The film's valence edge less the substrate's.", "conduction_offset_eV": "The film's conduction edge less the substrate's.", "work_of_separation_J_per_m2": "The energy to part the interface into two relaxed slabs, with the film still strained.", "shortest_distance_across_A": "The shortest distance between an atom of the substrate and one of the film.", "interface_dipole_eV": "How far joining raises the film's levels against the substrate's, from where a common vacuum level puts them."}, "search": ["the learned potential PET-MAD, with D3's dispersion, relaxed 32 placings, and has a work of separation of 1.20 J/m² for this one", "BaGeF₆ ends, before relaxing and in one cell of its face, in F, F₂ at 1.1 Å, BaGe at 1.6 Å, F₂ at 2.2 Å (the cut goes through a plane of F₂, and leaves it partly filled, with F)", "BaTiO₃ ends, before relaxing and in one cell of its face, in O, BaTiO at 1.4 Å, O₂ at 2.8 Å (the cut goes through a plane of O₂, and leaves it partly filled, with O)"], "other_endings": [], "bonding": "shortest distance across 2.23 Å (Ti–F, the film's atom first); contacts within 1.17 times their covalent radii and 0.7 Å of both atoms' shortest: Ti–F 2.9 per nm² at 2.23–2.32 Å, O–Ba 4.3 per nm² at 2.46–2.78 Å, Ba–F 7.1 per nm² at 2.83–2.96 Å", "structure": {"cell_A": [[0.0, 7.271, 0.0], [-9.624, 0.0, 0.0], [0.0, 0.0, 51.84]], "symbols": "F F F Ba Ge F F F F F F Ba Ge F F F F F F Ba Ge F F F F F F Ba Ge F F F F F F Ba Ge F F F F F F Ba Ge F F F F F F Ba Ge F F F F F F Ba Ge F F F F F F Ba Ge F F F F F F Ba Ge F F F F F F Ba Ge F F F F F F Ba Ge F F F O Ba Ti O O O Ba Ti O O O Ba Ti O O O Ba Ti O O O Ba Ti O O O Ba Ti O O O Ba Ti O O O Ba Ti O O O Ba Ti O O O Ba Ti O O O Ba Ti O O O Ba Ti O O O Ba Ti O O O Ba Ti O O O Ba Ti O O O Ba Ti O O O Ba Ti O O O Ba Ti O O O Ba Ti O O O Ba Ti O O O Ba Ti O O", "substrate_atoms": 96, "positions_from_the_learned_potential_A": [[-1.83, 7.27, 6.59], [-4.73, 1.36, 7.64], [-4.73, 5.89, 7.64], [-3.36, 3.63, 8.35], [-0.99, 7.27, 8.12], [-2.16, 6.01, 8.83], [-2.16, 1.25, 8.82], [-1.01, 3.63, 9.66], [-0.25, 7.27, 9.79], [-3.97, 4.87, 10.75], [-3.97, 2.39, 10.75], [-2.71, 7.27, 11.25], [-0.31, 3.63, 11.35], [-1.47, 2.39, 11.9], [-1.47, 4.88, 11.9], [-0.37, 0.0, 12.77], [-4.39, 3.64, 12.99], [-3.29, 1.25, 13.83], [-3.29, 6.02, 13.83], [-2.04, 3.64, 14.42], [-4.45, 0.0, 14.42], [-0.8, 6.02, 15.0], [-0.8, 1.25, 15.0], [-4.5, 3.64, 15.85], [-3.71, 0.0, 16.07], [-2.61, 4.89, 16.91], [-2.61, 2.38, 16.91], [-1.36, 0.0, 17.5], [-3.77, 3.64, 17.5], [-0.11, 2.38, 18.08], [-0.11, 4.89, 18.08], [-3.82, 0.0, 18.93], [-3.03, 3.64, 19.15], [-1.98, 1.27, 20.02], [-1.92, 6.05, 20.04], [-0.68, 3.66, 20.54], [-3.12, 0.0, 20.57], [-4.2, 5.95, 21.18], [-4.36, 1.18, 21.15], [-2.97, 3.32, 21.93], [-2.42, 0.09, 22.24], [-1.55, 5.0, 23.24], [-1.03, 2.59, 23.31], [-4.84, 7.25, 23.62], [-2.52, 3.54, 23.67], [-3.28, 1.99, 24.2], [-3.97, 4.49, 23.86], [-2.06, 3.7, 25.48], [-6.64, 7.27, 6.59], [-9.54, 1.36, 7.64], [-9.54, 5.89, 7.64], [-8.17, 3.63, 8.35], [-5.81, 7.27, 8.12], [-6.97, 6.01, 8.83], [-6.97, 1.25, 8.82], [-5.83, 3.63, 9.66], [-5.06, 7.27, 9.79], [-8.78, 4.87, 10.75], [-8.78, 2.39, 10.75], [-7.52, 7.27, 11.25], [-5.12, 3.63, 11.35], [-6.29, 2.39, 11.9], [-6.29, 4.88, 11.9], [-5.18, 0.0, 12.77], [-9.21, 3.64, 12.99], [-8.1, 1.25, 13.83], [-8.1, 6.02, 13.83], [-6.85, 3.64, 14.42], [-9.26, 0.0, 14.42], [-5.61, 6.02, 15.0], [-5.61, 1.25, 15.0], [-9.32, 3.64, 15.85], [-8.52, 0.0, 16.07], [-7.42, 4.89, 16.91], [-7.42, 2.38, 16.91], [-6.17, 0.0, 17.5], [-8.58, 3.64, 17.5], [-4.93, 2.38, 18.08], [-4.93, 4.89, 18.08], [-8.63, 0.0, 18.93], [-7.84, 3.64, 19.15], [-6.77, 1.27, 20.0], [-6.74, 6.04, 20.06], [-5.49, 3.62, 20.57], [-7.92, 0.03, 20.57], [-9.08, 6.06, 21.16], [-9.06, 1.3, 21.16], [-7.93, 3.9, 22.27], [-7.2, 0.06, 22.24], [-6.5, 5.24, 23.99], [-5.96, 2.79, 23.31], [-0.11, 7.26, 23.56], [-7.38, 3.67, 23.96], [-8.24, 2.15, 24.24], [-8.77, 4.64, 24.64], [-6.86, 3.53, 25.76], [-6.97, 3.42, 45.25], [-6.14, 5.84, 44.19], [-6.2, 2.47, 44.02], [-4.46, 3.27, 44.1], [-6.89, 3.34, 42.6], [-5.26, 0.83, 42.75], [-4.49, 3.46, 41.24], [-4.51, 7.21, 41.3], [-6.14, 5.76, 41.3], [-5.29, 0.9, 39.88], [-6.89, 3.33, 39.84], [-6.11, 5.89, 38.45], [-6.11, 2.35, 38.45], [-4.53, 3.32, 38.45], [-6.9, 3.33, 37.06], [-5.29, 0.9, 37.01], [-4.5, 3.47, 35.62], [-4.5, 7.2, 35.62], [-6.14, 5.75, 35.62], [-5.29, 0.9, 34.23], [-6.89, 3.33, 34.18], [-6.11, 5.89, 32.79], [-6.11, 2.35, 32.79], [-4.53, 3.32, 32.79], [-6.89, 3.31, 31.42], [-5.3, 0.89, 31.38], [-4.52, 3.51, 29.95], [-4.47, 7.21, 29.98], [-6.15, 5.79, 29.92], [-5.28, 1.01, 28.61], [-6.99, 3.41, 28.53], [-6.1, 5.95, 27.09], [-5.93, 2.19, 27.21], [-4.51, 3.41, 27.19], [-5.46, 1.08, 25.91], [-3.76, 5.84, 45.25], [-2.94, 0.99, 44.19], [-2.99, 4.89, 44.02], [-1.25, 5.69, 44.1], [-3.69, 5.77, 42.6], [-2.05, 3.25, 42.75], [-1.28, 5.89, 41.24], [-1.3, 2.37, 41.3], [-2.93, 0.91, 41.3], [-2.09, 3.33, 39.88], [-3.69, 5.75, 39.84], [-2.9, 1.04, 38.45], [-2.9, 4.78, 38.45], [-1.33, 5.75, 38.45], [-3.69, 5.75, 37.06], [-2.08, 3.33, 37.01], [-1.3, 5.89, 35.62], [-1.29, 2.35, 35.62], [-2.93, 0.9, 35.62], [-2.09, 3.33, 34.23], [-3.69, 5.75, 34.18], [-2.9, 1.04, 32.79], [-2.9, 4.78, 32.79], [-1.33, 5.75, 32.79], [-3.7, 5.77, 31.43], [-2.12, 3.36, 31.37], [-1.3, 5.87, 30.01], [-1.33, 2.39, 29.95], [-2.94, 0.93, 30.01], [-2.08, 3.29, 28.54], [-3.71, 5.84, 28.62], [-2.9, 1.14, 26.94], [-2.96, 4.98, 27.13], [-1.26, 5.7, 27.26], [-3.69, 6.03, 25.95], [-0.56, 1.0, 45.25], [-9.35, 3.42, 44.19], [-9.41, 0.05, 44.02], [-7.67, 0.85, 44.1], [-0.48, 0.92, 42.6], [-8.47, 5.68, 42.75], [-7.7, 1.04, 41.24], [-7.71, 4.79, 41.3], [-9.34, 3.34, 41.3], [-8.5, 5.75, 39.88], [-0.48, 0.9, 39.84], [-9.32, 3.47, 38.45], [-9.31, 7.2, 38.45], [-7.74, 0.9, 38.45], [-0.48, 0.9, 37.06], [-8.5, 5.75, 37.01], [-7.71, 1.04, 35.62], [-7.71, 4.78, 35.62], [-9.35, 3.32, 35.62], [-8.5, 5.75, 34.23], [-0.48, 0.9, 34.18], [-9.32, 3.47, 32.79], [-9.31, 7.2, 32.79], [-7.74, 0.9, 32.79], [-0.49, 0.9, 31.45], [-8.51, 5.75, 31.32], [-7.7, 1.08, 30.01], [-7.7, 4.76, 29.85], [-9.37, 3.34, 29.97], [-8.51, 5.72, 28.46], [-0.57, 0.95, 28.66], [-9.34, 3.36, 27.05], [-9.41, 7.25, 27.36], [-7.79, 0.89, 27.29], [-0.53, 0.7, 25.92]], "relaxed_positions_A": [[-1.83, 7.27, 6.59], [-4.73, 1.36, 7.64], [-4.73, 5.89, 7.64], [-3.36, 3.63, 8.35], [-0.99, 7.27, 8.12], [-2.16, 6.01, 8.83], [-2.16, 1.25, 8.82], [-1.01, 3.63, 9.66], [-0.25, 7.27, 9.79], [-3.97, 4.87, 10.75], [-3.97, 2.39, 10.75], [-2.71, 7.27, 11.25], [-0.31, 3.63, 11.35], [-1.47, 2.39, 11.9], [-1.47, 4.88, 11.9], [-0.37, 0.0, 12.77], [-4.39, 3.64, 12.99], [-3.29, 1.25, 13.83], [-3.29, 6.02, 13.83], [-2.04, 3.64, 14.42], [-4.45, 0.0, 14.42], [-0.8, 6.02, 15.0], [-0.8, 1.25, 15.0], [-4.5, 3.64, 15.85], [-3.71, 0.0, 16.07], [-2.61, 4.89, 16.91], [-2.61, 2.38, 16.91], [-1.36, 0.0, 17.5], [-3.77, 3.64, 17.5], [-0.11, 2.38, 18.08], [-0.11, 4.89, 18.08], [-3.82, 0.0, 18.93], [-3.03, 3.64, 19.15], [-1.97, 1.27, 20.0], [-1.91, 6.05, 20.01], [-0.67, 3.65, 20.6], [-3.11, 0.0, 20.57], [-4.18, 5.94, 21.15], [-4.36, 1.17, 21.13], [-2.98, 3.3, 21.9], [-2.39, 0.09, 22.22], [-1.54, 4.98, 23.18], [-1.03, 2.57, 23.25], [-4.82, 7.22, 23.7], [-2.51, 3.53, 23.65], [-3.26, 1.98, 24.17], [-3.97, 4.48, 23.8], [-2.03, 3.7, 25.43], [-6.64, 7.27, 6.59], [-9.54, 1.36, 7.64], [-9.54, 5.89, 7.64], [-8.17, 3.63, 8.35], [-5.81, 7.27, 8.12], [-6.97, 6.01, 8.83], [-6.97, 1.25, 8.82], [-5.83, 3.63, 9.66], [-5.06, 7.27, 9.79], [-8.78, 4.87, 10.75], [-8.78, 2.39, 10.75], [-7.52, 7.27, 11.25], [-5.12, 3.63, 11.35], [-6.29, 2.39, 11.9], [-6.29, 4.88, 11.9], [-5.18, 0.0, 12.77], [-9.21, 3.64, 12.99], [-8.1, 1.25, 13.83], [-8.1, 6.02, 13.83], [-6.85, 3.64, 14.42], [-9.26, 0.0, 14.42], [-5.61, 6.02, 15.0], [-5.61, 1.25, 15.0], [-9.32, 3.64, 15.85], [-8.52, 0.0, 16.07], [-7.42, 4.89, 16.91], [-7.42, 2.38, 16.91], [-6.17, 0.0, 17.5], [-8.58, 3.64, 17.5], [-4.93, 2.38, 18.08], [-4.93, 4.89, 18.08], [-8.63, 0.0, 18.93], [-7.84, 3.64, 19.15], [-6.76, 1.28, 19.97], [-6.73, 6.04, 20.03], [-5.48, 3.61, 20.65], [-7.9, 0.03, 20.57], [-9.05, 6.04, 21.13], [-9.05, 1.29, 21.13], [-7.94, 3.84, 22.23], [-7.17, 0.06, 22.22], [-6.52, 5.23, 23.88], [-5.97, 2.76, 23.28], [-0.1, 7.25, 23.59], [-7.38, 3.65, 23.93], [-8.24, 2.13, 24.2], [-8.8, 4.62, 24.57], [-6.86, 3.55, 25.71], [-6.98, 3.45, 45.26], [-6.15, 5.87, 44.19], [-6.21, 2.5, 44.03], [-4.47, 3.3, 44.1], [-6.91, 3.38, 42.6], [-5.27, 0.86, 42.75], [-4.5, 3.5, 41.25], [-4.52, 7.25, 41.3], [-6.15, 5.79, 41.3], [-5.3, 0.94, 39.89], [-6.91, 3.36, 39.84], [-6.12, 5.92, 38.45], [-6.12, 2.39, 38.45], [-4.54, 3.36, 38.45], [-6.91, 3.36, 37.06], [-5.3, 0.94, 37.02], [-4.51, 3.5, 35.62], [-4.51, 7.23, 35.62], [-6.15, 5.78, 35.62], [-5.3, 0.94, 34.23], [-6.91, 3.36, 34.19], [-6.12, 5.92, 32.79], [-6.12, 2.39, 32.79], [-4.54, 3.36, 32.8], [-6.9, 3.34, 31.4], [-5.31, 0.91, 31.37], [-4.52, 3.52, 29.96], [-4.47, 7.22, 30.01], [-6.15, 5.8, 29.9], [-5.29, 1.02, 28.6], [-6.98, 3.42, 28.5], [-6.09, 5.96, 27.13], [-5.93, 2.19, 27.22], [-4.5, 3.41, 27.18], [-5.47, 1.09, 25.9], [-3.77, 5.88, 45.26], [-2.95, 1.03, 44.19], [-3.0, 4.93, 44.03], [-1.26, 5.73, 44.1], [-3.7, 5.8, 42.6], [-2.07, 3.29, 42.75], [-1.29, 5.92, 41.25], [-1.31, 2.4, 41.3], [-2.94, 0.95, 41.3], [-2.1, 3.36, 39.89], [-3.7, 5.78, 39.84], [-2.91, 1.08, 38.45], [-2.91, 4.81, 38.45], [-1.34, 5.78, 38.45], [-3.7, 5.78, 37.06], [-2.09, 3.36, 37.02], [-1.31, 5.92, 35.62], [-1.3, 2.39, 35.62], [-2.94, 0.93, 35.62], [-2.1, 3.36, 34.23], [-3.7, 5.78, 34.19], [-2.91, 1.08, 32.79], [-2.91, 4.81, 32.79], [-1.34, 5.78, 32.8], [-3.72, 5.8, 31.41], [-2.12, 3.39, 31.35], [-1.3, 5.88, 30.01], [-1.33, 2.41, 29.95], [-2.94, 0.94, 30.0], [-2.08, 3.29, 28.53], [-3.7, 5.85, 28.6], [-2.9, 1.13, 26.97], [-2.96, 4.97, 27.14], [-1.26, 5.69, 27.25], [-3.69, 6.02, 25.93], [-0.57, 1.03, 45.26], [-9.36, 3.45, 44.19], [-9.42, 0.08, 44.03], [-7.68, 0.88, 44.1], [-0.49, 0.95, 42.6], [-8.48, 5.71, 42.75], [-7.71, 1.07, 41.25], [-7.73, 4.82, 41.3], [-9.35, 3.37, 41.3], [-8.51, 5.78, 39.89], [-0.49, 0.94, 39.84], [-9.33, 3.5, 38.45], [-9.33, 7.23, 38.45], [-7.75, 0.93, 38.45], [-0.49, 0.94, 37.06], [-8.51, 5.78, 37.02], [-7.72, 1.08, 35.62], [-7.72, 4.81, 35.62], [-9.36, 3.36, 35.62], [-8.51, 5.78, 34.23], [-0.49, 0.94, 34.19], [-9.33, 3.5, 32.79], [-9.33, 7.23, 32.79], [-7.75, 0.93, 32.8], [-0.5, 0.92, 31.43], [-8.51, 5.76, 31.29], [-7.71, 1.1, 30.01], [-7.7, 4.77, 29.87], [-9.36, 3.36, 29.95], [-8.51, 5.73, 28.45], [-0.56, 0.96, 28.65], [-9.34, 3.37, 27.08], [-9.4, 7.25, 27.36], [-7.8, 0.89, 27.28], [-0.54, 0.7, 25.9]], "largest_force_eV_per_A": 0.064}, "notes_on_the_results": {"warnings": ["BaGeF₆'s bare levels, and so the dipole, are those of its partly filled plane, and may be far from a real surface's. So may the line-up, where the crystals hardly bond.", "In the slab of BaTiO₃, the elements' potentials have shifted from the bulk's by amounts that differ by 0.38 eV, and their mean places its edges.", "BaTiO₃'s bare levels, and so the dipole, are those of its partly filled plane, and may be far from a real surface's. So may the line-up, where the crystals hardly bond.", "The joined cell has rearranged, moving an atom of O in BaTiO₃ by 2.7 Å, and another search could end elsewhere."]}, "run_times": ["structure search with the learned potential PET-MAD and D3 (201 atoms): 642 s on 16 vCPUs (AMD EPYC).", "r²SCAN+rVV10 potentials and edges of a bulk crystal in our DFT code, 2 runs (5 to 8 atoms): 5 to 8 s each on 16 vCPUs (AMD EPYC, Intel Xeon).", "HSE06 band edges of a bulk crystal in our DFT code, 2 runs (5 to 8 atoms): 6 to 10 s each on 16 vCPUs (AMD EPYC, Intel Xeon).", "r²SCAN+rVV10 relaxation of a slab in our DFT code, 3 runs (96 to 201 atoms): 100 to 927 s each on 16 vCPUs (Intel Xeon).", "r²SCAN+rVV10 single point of a slab in our DFT code, 3 runs (96 to 201 atoms): 74 to 412 s each on 16 vCPUs (AMD EPYC, Intel Xeon)."]}